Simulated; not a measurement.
{"material": "Cmcm NiB(010) on P6₃/mmc InSe(0001)", "family": "metals on semiconductors and insulators", "design": {"substrate": "InSe", "film": "NiB", "fit": 1}, "method": "One abrupt interface between two stoichiometric slabs in vacuum, at 0 K, with the film strained to the substrate. Indices are on the axes of each space group's standard setting. Each crystal was relaxed beforehand in r²SCAN+rVV10 in VASP. The learned potential PET-MAD ranked its faces and endings, and with D3 chose the arrangement, and but for magnetic metals and some other magnets set the film's thinning and inner displacements and each slab's far face, which DFT holds as they are. r²SCAN+rVV10 in our DFT code (PAW, 480 eV, dipole correction) relaxed up to 6 Å on each side of the interface, and the same atoms of each slab alone, for up to three pairs of endings. The values are those of the pair with the highest work of separation less the cost of its two cuts, which is the potential's less what the bare slabs gain in DFT. Band edges are those of the unstrained bulk crystals in HSE06, plus any spin–orbit shift from r²SCAN in VASP, lined up by the atoms' potentials in each slab's middle, and followed to the interface along any field there.", "check_against_measurements": {"summary": "The barriers were compared with published measurements on 249 pairs, whatever face was measured and with a pair's two barriers related by its measured gap, and were 0.45 eV off for electrons and 0.53 for holes (root mean square), with the largest misses on wide gaps. Their differences between two substrates under one metal beat predicting none, though for electrons only narrowly without the gaps of over 5 eV, but those between two metals on one substrate didn't: they were 0.44 eV off against 0.38, though 70% of those measured at 0.2 eV or more had the right sign. The works were compared with those of 62 pairs, mostly from liquid drops on ceramics or glass and then raised by 28% (the median by which the solid metals' calculated surface energies exceed their liquids' measured surface tensions), and were 0.76 J/m² too high on average, most of all on nitrides, SiC and diamond, and their differences were worse than predicting none (1.04 against 0.54 J/m²). The dipole is unchecked. Where two metals' barriers were calculated to differ by 0.65 eV or more, the measured difference was typically a third of that, so a ranking of metals is the calculation's, and may not hold in real contacts. The 25 electron barriers that were calculated at 0.6 eV or less, with 1.5 eV or more for holes, were 0.5 eV too low on average. About a fifth of the library was added after this comparison: most of its magnets, ordered alloys and semimetals, every crystal of over 24 atoms, and those with Pr, Nd or a noble gas. Eleven electron barriers with those metals, seven of them Cr's, were then 0.77 eV off, or 0.43 without Cr on BN, which was 2.2 eV too low. Three more were stopped unfinished.", "properties": {"electron barrier": {"bar": "missed, with an error in a change of substrate of 0.63 eV, against a bar of 0.40 and 1.31 for predicting no change", "least_change_taken_as_resolved": "0.65 eV"}, "hole barrier": {"bar": "missed, with an error in a change of substrate of 0.80 eV, against a bar of 0.40 and 1.71 for predicting no change", "least_change_taken_as_resolved": "0.8 eV"}}, "failed": {"a barrier's change between two metals on one substrate": "an error of 0.44 eV, against a bar of 0.40 and 0.38 for predicting no change", "work of separation": "an error in a change of 1.04 J/m², against a bar of 0.45 and 0.54 for predicting no change"}}, "known_limit": "Against measurements of liquid metals on crystals with a gap, this method's works of separation did worse than predicting no change. They are those of ideal, clean faces, and can be many times the measured ones, above all on diamond, SiC and nitrides.", "warnings": ["Nothing tests how far the two crystals would react in time, or whether this interface could be grown. Other faces, endings or oxygen contents can give very different values."], "caution": "Some of these results are doubtful; see the notes after them.", "substrate": {"formula": "InSe", "space_group": "P6_3/mmc", "lattice_lengths_A": [4.026, 4.026, 16.911], "face": "(0001)", "cells_in_the_ending": 1, "outer_planes_before_relaxing": "Se, In at 1.3 Å", "on_the_relaxed_bare_face": "each element's outermost atom lies at a depth of 0.0 Å for Se and 1.3 Å for In", "hse06_gap_eV": 1.12, "r2scan_rvv10_gap_without_spin_orbit_coupling_eV": 0.81, "spin_orbit_coupling_included": true, "bare_ionisation_energy_eV": 5.69, "bare_electron_affinity_eV": 4.57}, "film": {"formula": "NiB", "space_group": "Cmcm", "lattice_lengths_A": [2.908, 7.304, 2.959], "face": "(010)", "cells_in_the_ending": 1, "outer_planes_before_relaxing": "Ni, B at 0.6 Å, B at 1.6 Å, Ni at 2.1 Å", "on_the_relaxed_bare_face": "each element's outermost atom lies at a depth of 0.0 Å for Ni and 0.4 Å for B", "note": "The lattice lengths are the unstrained crystal's, and the bare levels the strained film's.", "bare_work_function_eV": 5.18}, "fit": "5 cells of NiB(010) on 3 of InSe(0001), with [10-1] along [11-20], in 42.1 Å² and 96 atoms; the film is strained by +1.0% and −3.1% in the plane and +1.0% along its normal", "values": {"electron_barrier_eV": 0.03, "hole_barrier_eV": 1.09, "work_of_separation_J_per_m2": 0.39, "shortest_distance_across_A": 2.59, "interface_dipole_eV": 0.58}, "standard_errors": {"electron_barrier_eV": 0.2, "hole_barrier_eV": 0.2, "interface_dipole_eV": 0.2}, "definitions": {"electron_barrier_eV": "The substrate's conduction edge less the Fermi level.", "hole_barrier_eV": "The Fermi level less the substrate's valence edge.", "work_of_separation_J_per_m2": "The energy to part the interface into two relaxed slabs, with the film still strained.", "shortest_distance_across_A": "The shortest distance between an atom of the substrate and one of the film.", "interface_dipole_eV": "How far joining raises the film's levels against the substrate's, from where a common vacuum level puts them.", "standard_errors": "Rough allowances for tied endings, a field in a slab, charge in r²SCAN's bands or a semimetal's gap on the k-mesh. They aren't statistical, and leave out the method's own error."}, "search": ["the learned potential PET-MAD, with D3's dispersion, relaxed 32 placings, and has a work of separation of 0.60 J/m² for this one", "InSe ends, before relaxing and in one cell of its face, in Se, In at 1.3 Å", "NiB ends, before relaxing and in one cell of its face, in Ni, B at 0.6 Å, B at 1.6 Å, Ni at 2.1 Å"], "other_endings": [], "bonding": "shortest distance across 2.59 Å (Ni–Se, the film's atom first); contacts within 1.17 times their covalent radii and 0.7 Å of both atoms' shortest: Ni–Se 7.1 per nm² at 2.59–2.63 Å", "structure": {"cell_A": [[4.026, 0.0, 0.0], [-2.013, 10.459, 0.0], [0.0, 0.0, 48.0]], "symbols": "Se In In Se Se In In Se Se In In Se Se In In Se Se In In Se Se In In Se Se In In Se Se In In Se Se In In Se Ni B B Ni Ni B B Ni Ni B B Ni Ni B B Ni Ni B B Ni Ni B B Ni Ni B B Ni Ni B B Ni Ni B B Ni Ni B B Ni Ni B B Ni Ni B B Ni Ni B B Ni Ni B B Ni Ni B B Ni", "substrate_atoms": 36, "positions_from_the_learned_potential_A": [[0.01, 2.33, 6.96], [2.02, 1.17, 8.23], [2.01, 1.16, 11.03], [0.0, 2.32, 12.29], [2.01, 1.16, 15.42], [0.0, 2.32, 16.69], [0.0, 2.32, 19.48], [2.01, 1.16, 20.75], [0.0, 2.32, 23.88], [2.01, 1.16, 25.12], [1.94, 1.15, 27.91], [-0.08, 2.29, 29.23], [2.02, 5.82, 6.96], [0.01, 4.66, 8.23], [0.0, 4.65, 11.03], [2.01, 5.81, 12.29], [0.0, 4.65, 15.42], [2.01, 5.81, 16.69], [2.01, 5.81, 19.48], [0.0, 4.65, 20.75], [2.01, 5.81, 23.88], [0.01, 4.65, 25.13], [0.16, 4.63, 27.94], [2.22, 5.81, 29.25], [0.01, 9.3, 6.96], [2.02, 8.14, 8.23], [2.01, 8.13, 11.03], [0.0, 9.3, 12.29], [2.01, 8.13, 15.42], [0.0, 9.3, 16.69], [0.0, 9.3, 19.48], [2.01, 8.13, 20.75], [0.0, 9.3, 23.88], [2.0, 8.14, 25.14], [1.99, 8.13, 27.94], [-0.07, 9.31, 29.26], [0.04, 4.85, 41.04], [0.04, 2.75, 40.62], [3.06, 3.8, 39.58], [3.06, 1.7, 38.97], [3.06, 3.79, 37.47], [3.06, 1.7, 36.91], [2.06, 2.75, 35.9], [0.05, 2.75, 35.33], [0.02, 4.85, 33.83], [0.05, 2.75, 33.22], [3.06, 3.81, 32.23], [3.09, 1.74, 31.7], [0.04, 9.03, 41.04], [0.04, 6.94, 40.62], [-0.96, 7.98, 39.58], [-0.97, 5.89, 38.97], [-0.97, 7.98, 37.47], [-0.97, 5.89, 36.91], [2.05, 6.93, 35.89], [0.03, 6.93, 35.33], [0.04, 9.03, 33.83], [0.01, 6.92, 33.21], [-1.0, 7.96, 32.23], [-1.03, 5.92, 31.68], [2.06, 6.94, 41.04], [2.05, 4.84, 40.62], [1.05, 5.89, 39.58], [1.05, 3.8, 38.97], [1.05, 5.89, 37.47], [1.05, 3.8, 36.91], [0.03, 4.84, 35.9], [2.04, 4.84, 35.33], [2.04, 6.91, 33.82], [2.03, 4.84, 33.21], [0.99, 5.88, 32.21], [1.04, 3.78, 31.76], [2.06, 2.75, 41.04], [2.05, 0.66, 40.62], [1.05, 1.71, 39.58], [-0.97, 10.07, 38.97], [1.05, 1.7, 37.47], [-0.97, 10.07, 36.91], [0.05, 0.66, 35.89], [2.07, 0.66, 35.33], [2.07, 2.74, 33.83], [2.09, 0.66, 33.19], [1.07, 1.69, 32.22], [-0.9, 10.01, 31.71], [0.04, 0.66, 41.04], [2.05, 9.03, 40.62], [1.05, 10.07, 39.58], [1.05, 7.98, 38.97], [1.05, 10.07, 37.47], [1.05, 7.98, 36.91], [0.04, 9.03, 35.89], [2.05, 9.02, 35.33], [0.07, 0.67, 33.81], [2.06, 9.03, 33.22], [1.11, 10.11, 32.21], [1.01, 8.01, 31.76]], "relaxed_positions_A": [[0.01, 2.33, 6.96], [2.02, 1.17, 8.23], [2.01, 1.16, 11.03], [0.0, 2.32, 12.29], [2.01, 1.16, 15.42], [0.0, 2.32, 16.69], [0.0, 2.32, 19.48], [2.01, 1.16, 20.75], [0.0, 2.32, 23.88], [2.01, 1.16, 25.12], [1.85, 1.13, 27.89], [-0.18, 2.25, 29.22], [2.02, 5.82, 6.96], [0.01, 4.66, 8.23], [0.0, 4.65, 11.03], [2.01, 5.81, 12.29], [0.0, 4.65, 15.42], [2.01, 5.81, 16.69], [2.01, 5.81, 19.48], [0.0, 4.65, 20.75], [2.01, 5.81, 23.88], [0.01, 4.65, 25.15], [0.11, 4.61, 27.96], [2.17, 5.82, 29.24], [0.01, 9.3, 6.96], [2.02, 8.14, 8.23], [2.01, 8.13, 11.03], [0.0, 9.3, 12.29], [2.01, 8.13, 15.42], [0.0, 9.3, 16.69], [0.0, 9.3, 19.48], [2.01, 8.13, 20.75], [0.0, 9.3, 23.88], [2.01, 8.14, 25.14], [1.94, 8.14, 27.95], [-0.12, 9.32, 29.28], [0.06, 4.85, 41.06], [0.06, 2.75, 40.65], [3.08, 3.8, 39.6], [3.08, 1.7, 38.99], [3.08, 3.8, 37.49], [3.08, 1.71, 36.93], [2.07, 2.75, 35.92], [0.06, 2.75, 35.34], [0.04, 4.85, 33.86], [0.07, 2.75, 33.24], [3.08, 3.81, 32.23], [3.12, 1.74, 31.68], [0.06, 9.03, 41.06], [0.06, 6.94, 40.65], [-0.95, 7.98, 39.6], [-0.95, 5.89, 38.99], [-0.95, 7.98, 37.49], [-0.95, 5.89, 36.93], [2.07, 6.93, 35.92], [0.05, 6.94, 35.34], [0.06, 9.04, 33.84], [0.03, 6.92, 33.23], [-0.98, 7.96, 32.23], [-0.99, 5.91, 31.68], [2.07, 6.94, 41.06], [2.07, 4.84, 40.65], [1.06, 5.89, 39.6], [1.06, 3.8, 38.99], [1.06, 5.89, 37.49], [1.06, 3.8, 36.93], [0.05, 4.84, 35.92], [2.06, 4.84, 35.35], [2.06, 6.92, 33.85], [2.06, 4.85, 33.23], [1.02, 5.87, 32.23], [1.07, 3.79, 31.79], [2.07, 2.76, 41.06], [2.07, 0.66, 40.65], [1.06, 1.71, 39.6], [-0.95, 10.07, 38.99], [1.06, 1.7, 37.49], [-0.95, 10.07, 36.93], [0.06, 0.66, 35.92], [2.08, 0.66, 35.33], [2.09, 2.74, 33.85], [2.1, 0.67, 33.19], [1.1, 1.7, 32.21], [-0.9, 10.0, 31.69], [0.06, 0.66, 41.06], [2.07, 9.03, 40.65], [1.06, 10.07, 39.6], [1.06, 7.98, 38.99], [1.06, 10.07, 37.49], [1.06, 7.98, 36.93], [0.06, 9.03, 35.91], [2.07, 9.03, 35.34], [0.08, 0.67, 33.83], [2.08, 9.03, 33.23], [1.11, 10.1, 32.21], [1.04, 7.99, 31.79]], "largest_force_eV_per_A": 0.026}, "notes_on_the_results": {"warnings": ["The Fermi level has reached r²SCAN's own conduction band, whose carriers hold it back, so the barriers are less sure. The edges are read just behind the relaxed atoms."]}, "run_times": ["structure search with the learned potential PET-MAD and D3 (96 atoms): 138 s on 16 vCPUs (AMD EPYC).", "r²SCAN+rVV10 potentials and edges of a bulk crystal in our DFT code (8 atoms): 8 s on 16 vCPUs (Intel Xeon).", "HSE06 band edges of a bulk crystal in our DFT code (8 atoms): 14 s on 16 vCPUs (Intel Xeon).", "r²SCAN+rVV10 relaxation of a slab in our DFT code, 3 runs (36 to 96 atoms): 30 to 183 s each on 16 vCPUs (AMD EPYC, Intel Xeon).", "r²SCAN+rVV10 single point of a slab in our DFT code, 3 runs (36 to 96 atoms): 31 to 319 s each on 16 vCPUs (AMD EPYC)."]}